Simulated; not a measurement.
{"reaction": "SiH3N(CH3)2 + Br → SiH2N(CH3)2 + HBr", "what": "Abstraction in the gas: Br takes H from Si.", "about": "One reaction of two uncharged molecules in the gas. The first is a precursor for atomic layer or chemical vapour deposition, a fragment of one or the product of its earlier exchanges, and the other a co-reactant, etchant, by-product or radical that it may meet. Such reactions run where doses overlap, and are only analogues of those on a surface. The reaction was listed by rule, so the same pair may react faster in another way, and its molecules may never have been made. Each is taken as a monomer, though some, such as BH3 and many of Al's, dimerise. Formulas show which atoms are joined, and no multiple bonds.", "method": {"program": "PySCF 2.15.1, in Gaussian basis sets with density fitting. Elements beyond Kr have scalar-relativistic core potentials, and lighter ones no relativity.", "search": "The learned potential OrbMol-v2 searched each molecule's shapes, conformers and spins. It sought the path from random guesses with the bonds half made, and by drawing the free molecules together, and followed each saddle down on both sides. Isomers of one complex are taken to interconvert freely.", "structures": "The lowest few forms of each molecule and the lowest path's saddles were relaxed in ωB97X-D3(BJ), in def2-TZVP with def2-SVP on C and H. So were that path's intermediates, and the reactants' complex and the deepest one where the potential binds them by over 34 kJ/mol, in one whole spin. That functional also gave the harmonic vibrations (by finite differences), the dipoles, the Mayer bond orders and the Hirshfeld charges, whose free atoms are spherical, spin-restricted Hartree–Fock ones.", "energies": "Single points on those structures in def2-TZVPD, with no counterpoise correction. ωB97M-V is the main method, and each molecule has the spin that is lowest in it. Open shells are unrestricted, and so is a singlet saddle, pair's complex or molecule with a partly filled d shell, where ωB97X-D3(BJ) finds that lower. Those states were tested for stability only in that functional, from which the others start. The d⁰ molecules of Cr, Ru and Os were tested too, unless a doubt says otherwise, but are taken as open shells only where all four functionals prefer that by 8 kJ/mol or more, since exact exchange favours it. Other singlet molecules are restricted and untested. r²SCAN has no exact exchange, and usually puts barriers too low. Spin–orbit coupling is left out, but for the levels of free O, OH and halogen atoms, which are from separate first-order PBE0 runs in our DFT code.", "CCSD(T)": "On restricted Hartree–Fock orbitals with a frozen core, in def2-TZVPP, plus MP2's change on going to def2-QZVPP. It isn't extrapolated to a complete basis. Transition metals' outer s and p shells, and the d shells of Ga to Br and In to I, are correlated in these valence bases with no counterpoise correction, which overbinds their saddles and complexes (by up to 26 kJ/mol, or 39%, in a few tests in MP2).", "thermal_terms": "Ideal gases at 1 bar, of rigid rotors with unscaled harmonic vibrations, each in one conformer. The entropy of modes under about 100 cm⁻¹ is damped by Grimme's formula. All the methods share these terms.", "rates": "Transition-state theory from the free reactants over each saddle, with Eckart's tunnelling. That is in series with their meeting, as hard spheres 5 Å across, and with the products' parting, by detailed balance with such a meeting (or for a single product, with its falling apart at kT/h). They're forward rates, in the limit of high pressure, with any complex in a steady state. An error of 10 kJ/mol changes one eightfold at 300 °C. The shared entropies' error can be tenfold too, and isn't in the spread."}, "known_errors": ["Against measurements on small molecules, ωB97M-V missed three of our five marks. Its reaction enthalpies are off by 7 kJ/mol on average (8%) in 27 cases with no transition metal, which passed, and by 20 (24%) in 14 with one, which missed. Its 16 rates of abstraction are off threefold on average, which passed. Its 12 other rates are off twentyfold, and their changes between like cases by 106%, which missed. The worst are its only two of transition metals: Ti(NMe2)4 with NH3 is ten million times too slow, for no known reason, and Fe(CO)4 with H2, which changes spin, 20,000 times too fast. Its 20 activation energies are off by 7 kJ/mol (42%), which missed. In that order CCSD(T), which lacks that Ti case, is off by 6%, 16%, elevenfold, eightfold and 21%. Four more cases have no calculated rate. Nearly all the rates are of silanes and germanes, and none is of Mo, W, Ru, Rh or Ir, nor of an exchange between centres, a silylation, an addition to an oxo or a transfer of O.", "In 47 random cases with a rate, most of them small, a separate search from other random starts gave one over ten times higher in 1 (2%), by 300,000 times, and over ten times lower in 2.", "DFT refines only the potential's lowest saddle for a stage, unless that fails. "], "molecules": {"SiH3N(CH3)2": {"spin": "singlet", "reacting_bonds": ["Si–H 1.49 Å, order 0.95"], "charges_e": ["Si +0.34"], "dipole_D": 1.06, "symmetry_number": 1}, "Br": {"spin": "doublet", "dipole_D": 0.0, "symmetry_number": 1}, "SiH2N(CH3)2": {"spin": "doublet", "dipole_D": 1.64, "symmetry_number": 1}, "HBr": {"spin": "singlet", "reacting_bonds": ["Br–H 1.42 Å, order 0.99"], "charges_e": ["Br -0.10"], "dipole_D": 0.95, "symmetry_number": 1}}, "reaction_enthalpy_at_298_K_kJ_mol": {"ωB97M-V": 16.6, "PW6B95-D3(BJ)": 2.6, "PBE0-D3(BJ)": -5.4, "r²SCAN-D4": -12.3, "CCSD(T)": 7.9, "range": "28.9 kJ/mol, 323% of their mean size", "signs": "differ"}, "of_which_zero_point_kJ_mol": -8.9, "reaction_entropy_at_298_K_J_mol_K": 23.9, "ωB97M-V_reaction_free_energy_at_1_bar_kJ_mol": {"100 °C": 7.6, "200 °C": 4.9, "300 °C": 2.2, "400 °C": -0.5}, "paths": [{"whole_spin": "doublet", "tries": 76, "path": "The lowest found. A lower one may exist.", "stages": [{"no_barrier": "On the potential the free products can fall together into the reactants' complex with no barrier. ωB97X-D3(BJ) single points at 20 places on that approach, from +1 to -42 kJ/mol over those molecules in their lowest spins, show none over 4 kJ/mol, though one between two of them wouldn't show, and that functional and basis tend to bind more than ωB97M-V does."}], "lowest_complexes_found": [{"what": "the reactants' complex", "enthalpy_over_the_free_reactants_at_298_K_kJ_mol": {"ωB97M-V": -49.2, "PW6B95-D3(BJ)": -61.6, "PBE0-D3(BJ)": -66.6, "r²SCAN-D4": -79.7, "range": "30.5 kJ/mol, 47% of their mean size", "signs": "agree"}, "entropy_at_298_K_J_mol_K": -121.1, "parting": ["Si–H 1.48 Å, order 0.96"], "forming": ["Br–H 3.27 Å, order 0.00"], "other_bonds_between_the_two": ["N–Br 2.52 Å, order 0.40"], "charge_on_the_first_reactants_atoms_e": 0.22, "spin_on_them": 0.4}]}], "rates": {"no_saddle": "The methods enter only by the reaction's free energy, so their agreement says nothing of the rate's error.", "°C": [100, 200, 300, 400], "log10_rate_constant_cm3_per_molecule_and_s": {"ωB97M-V": [-10.5, -10.0, -9.8, -9.6], "PW6B95-D3(BJ)": [-9.5, -9.4, -9.4, -9.4], "PBE0-D3(BJ)": [-9.5, -9.4, -9.4, -9.3], "r²SCAN-D4": [-9.5, -9.4, -9.4, -9.3], "CCSD(T)": [-9.7, -9.5, -9.5, -9.4], "range": [1.0, 0.6, 0.4, 0.3]}, "ωB97M-V_log10_chance_per_collision": [-1.1, -0.6, -0.4, -0.3], "ωB97M-V_limited_at_300_°C_by": "the products' parting, so this is only a ceiling, and the need to line up can make the real rate far lower"}, "run_times": ["search over shapes, conformers and spins, with the learned potential OrbMol-v2, 3 runs (2 to 13 atoms): 14 to 23 s each on 4 vCPUs (AMD EPYC).", "ωB97X-D3(BJ) relaxations and vibrations, and single points in four functionals, in PySCF, 4 runs (1 to 13 atoms): 7 to 444 s each on 4 vCPUs (AMD EPYC).", "search for a reaction's path, with the learned potential OrbMol-v2 (14 atoms): 271 s on 16 vCPUs (AMD EPYC).", "ωB97X-D3(BJ) single points along a path, in PySCF (14 atoms): 473 s on 8 vCPUs (Intel Xeon).", "ωB97X-D3(BJ) relaxation of a complex, its vibrations, and single points in four functionals, in PySCF (14 atoms): 646 s on 8 vCPUs (AMD EPYC).", "CCSD(T) in a triple-zeta basis, and MP2 in that and a quadruple-zeta one, in PySCF, 2 runs (12 to 13 atoms): 349 to 1,318 s each on 8 vCPUs (AMD EPYC, Intel Xeon).", "CCSD(T) in a triple-zeta basis, and MP2 in that and a quadruple-zeta one, in PySCF, 2 runs (1 to 2 atoms): 5 to 6 s each on 4 vCPUs (AMD EPYC)."]}